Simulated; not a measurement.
{"formula": "Y3AgO6", "space_group": "P-1", "property": "orbital make-up of the electronic states", "method": {"name": "r²SCAN, with Löwdin's projections of the states", "program": "our DFT code", "known_error": "In our tests on 61 crystals, our DFT code and VASP agreed within 0.05 eV on a centre and 1 point on a share nine times in ten, but another choice of orbitals often changes a share by 10 to 60% of itself, and typically moves a centre by 0.1 eV, or by 0.3 for an early metal's d and 0.7 for a metal's p."}, "notes": ["Our DFT code projects the states on free atoms' orbitals, made orthogonal by Löwdin's method, and our own script averages over energy, so counts and shares are approximate.", "A shell's centre is the mean energy of the middle 80% of its filled states, over all its element's atoms, and its marks are the means around their 10% and 90% points. Its count includes its share of the bonds, so a formally empty shell has one too.", "What a shell has below the lowest energy that is counted, as in the 2s bands of N, O and F, is left out, so its count can be short.", "Energies are from the valence-band top, and states are counted down to −12 eV. A shell may have gaps between its marks, so its centre is a mean and needn't be a level. Weight in a distant band can pull a mark far out, and the centre too.", "The shares of the highest filled and the lowest empty state are means over any states that are degenerate with them. Those within 0.3 eV can differ, since a flatter band nearby can outweigh that state.", "The rest of the states lies in shells that aren't named, such as most elements' outer s, or in no orbital, as between the atoms. Most metals' empty p shells aren't projected on, so their neighbours' counts and shares take in part of that weight.", "The d shell of Y is wide enough to take in part of the neighbours' states, so its weight in the filled states can be too high.", "The remaining notes are on the crystal's structure and ground state.", "In our tests on oxides and fluorides of Cu or Ag that is beyond divalent, the gap in r²SCAN was typically 45 to 65% narrower than HSE06's, which may itself be too wide."], "values": {"filled_shells": {"Ag 4d": {"electrons_per_atom": 9.1, "centre_eV": -4.12, "lower_mark_eV": -5.5, "upper_mark_eV": -1.3}, "Y 4d": {"electrons_per_atom": 1.2, "centre_eV": -2.21, "lower_mark_eV": -4.0, "upper_mark_eV": -0.8}, "O 2p": {"electrons_per_atom": 4.9, "centre_eV": -1.68, "lower_mark_eV": -4.0, "upper_mark_eV": -0.4}}, "shares_within_0.3_eV_of_the_valence_band_top_percent": {"O 2p": 90, "Ag 4d": 5, "Y 4d": 3, "the rest": 3}, "shares_within_0.3_eV_of_the_conduction_band_bottom_percent": {"O 2p": 53, "Ag 4d": 32, "Y 4d": 8, "the rest": 7}, "shares_of_the_highest_filled_state_percent": {"O 2p": 94, "Y 4d": 4, "the rest": 2}, "shares_of_the_lowest_empty_state_percent": {"O 2p": 47, "Ag 4d": 34, "Y 4d": 11, "the rest": 8}}, "structure": {"cell": {"a": 3.565, "b": 5.534, "c": 7.016, "alpha": 90.11, "beta": 102.85, "gamma": 91.29}, "sites": [["Ag", "1a", 0, 0, 0], ["Y", "1b", 0, 0, 0.5], ["Y", "2i", 0.3862, 0.4685, 0.2351], ["O", "2i", 0.1296, 0.8002, 0.7879], ["O", "2i", 0.1662, 0.3134, 0.8935], ["O", "2i", 0.4773, 0.7436, 0.4714]], "relaxed_in": "r²SCAN", "starting_structure": "a guess, made by putting other elements into another crystal's structure, and relaxing or resizing it with learned potentials"}, "ground_state": {"method": "r²SCAN", "program": "our DFT code", "energy_above_hull_meV_per_atom": 0, "magnetic_order": "none"}, "run_times": {"this_property": ["Our DFT code, r²SCAN single point with density of states (10 atoms, 140 k-points, 1,280-point k-mesh for the density of states): 24 s on 16 vCPUs (AMD EPYC)."]}}